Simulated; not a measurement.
{"formula": "CsBeBr3", "space_group": "C2/m", "property": "effective masses", "method": {"name": "r²SCAN+rVV10 without spin–orbit coupling or phonons, as the bare bands' conductivity masses, averaged over each edge's carriers at 300 K", "program": "The DFT code and BoltzTraP2 26.3.1", "known_error": "We have no test on bands as narrow as its holes', whose masses depend strongly on the functional, and whose real carriers often hop as small polarons, while in our tests the electrons' masses of 12 semiconductors were 8% off HSE06's."}, "notes": ["A carrier's mass is the harmonic mean over directions.", "The distance to the next band is the least at one k-point, among the states within 0.1 eV of the edge.", "Coordinates of k are in the reciprocal axes of the conventional cell.", "The remaining notes are on the crystal's structure and ground state.", "The gap of a halide in r²SCAN+rVV10 is typically 25 to 35% too narrow, by our tests."], "structure": {"cell": {"a": 11.577, "b": 9.503, "c": 5.777, "beta": 90.73}, "sites": [["Cs", "4i", 0.1735, 0, 0.7247], ["Be", "4g", 0, 0.3457, 0], ["Br", "4i", 0.3961, 0, 0.2051], ["Br", "8j", 0.1076, 0.2205, 0.2238]], "relaxed_in": "r²SCAN+rVV10", "starting_structure": "a guess, made by putting other elements into another crystal's structure, and relaxing or resizing it with learned potentials"}, "values": {"electron_mass_mₑ": 0.35, "electron_masses_by_direction_mₑ": {"at 5° from [101]": 0.34, "across that direction": 0.36}, "electron_density_of_states_mass_mₑ": 0.34, "effective_density_of_conduction_states_at_300_K_per_cm3": 5e+18, "conduction_bottom_at": "Γ", "distance_to_the_next_conduction_band_eV": 0.25, "hole_mass_mₑ": 4.2, "hole_masses_by_direction_mₑ": {"at 13° from [10−1]": 3.1, "along b": 4.2, "at 24° from [101]": 6.8}, "hole_density_of_states_mass_mₑ": 9.1, "effective_density_of_valence_states_at_300_K_per_cm3": 6.9e+20, "valence_top_at": "near k = (0.32, 0, 0.27)", "distance_to_the_next_valence_band_eV": 0.0}, "ground_state": {"method": "r²SCAN+rVV10", "program": "dft", "energy_above_hull_meV_per_atom": 0, "magnetic_order": "none"}, "run_times": {"this_property": ["r²SCAN+rVV10 single point with band energies, 6 runs (10 atoms, 30 k-points): from 8 s (bands at 55 k-points) to 22 s (bands at 320 k-points) on 16 vCPUs, summing to 66 s.", "r²SCAN+rVV10 single point with band energies (10 atoms, 30 k-points, bands at 1 k-point): 7 s on 4 vCPUs (AMD EPYC).", "BoltzTraP2, band interpolation and Boltzmann transport (10 atoms, 9 bands, 637 irreducible k-points): 23 s on 4 vCPUs (Intel Xeon).", "Together these used 20 vCPU-minutes."]}}